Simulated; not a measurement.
{"material": "Fm-3m KI(110) on P4/nmm BaHfN₂(001)", "family": "junctions of semiconductors and insulators", "design": {"substrate": "BaHfN2", "film": "KI", "fit": 1}, "method": "One abrupt interface between two stoichiometric slabs in vacuum, at 0 K, with the film strained to the substrate. Indices are on the axes of each space group's standard setting. Each crystal was relaxed beforehand in r²SCAN+rVV10 in VASP. The learned potential PET-MAD ranked its faces and endings, and with D3 chose the arrangement, and but for magnetic metals and some other magnets set the film's thinning and inner displacements and each slab's far face, which DFT holds as they are. r²SCAN+rVV10 in our DFT code (PAW, 480 eV, dipole correction) relaxed up to 6 Å on each side of the interface, and the same atoms of each slab alone, for up to three pairs of endings. The values are those of the pair with the highest work of separation less the cost of its two cuts, which is the potential's less what the bare slabs gain in DFT. Band edges are those of the unstrained bulk crystals in HSE06, plus any spin–orbit shift from r²SCAN in VASP, lined up by the atoms' potentials in each slab's middle, and followed to the interface along any field there.", "check_against_measurements": {"summary": "The valence offsets were compared with published measurements on 103 pairs, whatever face was measured, and the conduction offsets on 40, many of them derived from measured gaps. They were 0.91 and 0.93 eV off (root mean square). Half of the valence offsets were within 0.38 eV, but 19 missed by over 1 eV, and the worst by 3.9 eV. Sorted afterwards, those with a face that is said to be made neutral by a partly filled plane, or with a warning of a field, did no better than predicting no change, and those with a gap of over 6 eV were about 1.2 eV off. The work and the dipole are unchecked. About a fifth of the library was added after this comparison: most of its magnets, ordered alloys and semimetals, every crystal of over 24 atoms, and those with Pr, Nd or a noble gas.", "properties": {"valence offset": {"bar": "missed, with a mean error in a change of 0.92 eV, against a bar of 0.35 and 1.76 for predicting no change", "least_change_taken_as_resolved": "0.95 eV"}, "conduction offset": {"bar": "missed, with a mean error in a change of 0.70 eV, against a bar of 0.35 and 1.42 for predicting no change", "least_change_taken_as_resolved": "0.95 eV"}}}, "known_limit": "Our DFT code often warns that a k-mesh, which is shifted off Γ, lacks the crystal's symmetry. For 107 bulk crystals with that warning, the HSE06 gaps were within 0.1 eV of VASP's. Its effect on the slabs is untested.", "warnings": ["Nothing tests how far the two crystals would react in time, or whether this interface could be grown. Other faces, endings or oxygen contents can give very different values."], "substrate": {"formula": "BaHfN2", "space_group": "P4/nmm", "lattice_lengths_A": [4.123, 4.123, 8.356], "face": "(001)", "cells_in_the_ending": 1, "outer_planes_before_relaxing": "BaN, Hf at 2.2 Å, N₂ at 2.9 Å", "on_the_relaxed_bare_face": "each element's outermost atom lies at a depth of 0.0 Å for Ba, 0.3 Å for N and 2.2 Å for Hf", "hse06_gap_eV": 2.14, "r2scan_rvv10_gap_without_spin_orbit_coupling_eV": 1.6, "spin_orbit_coupling_included": true, "bare_ionisation_energy_eV": 2.51, "bare_electron_affinity_eV": 0.37}, "film": {"formula": "KI", "space_group": "Fm-3m", "lattice_lengths_A": [7.013, 7.013, 7.013], "face": "(110)", "cells_in_the_ending": 1, "outer_planes_before_relaxing": "KI, KI at 2.5 Å", "on_the_relaxed_bare_face": "each element's outermost atom lies at a depth of 0.0 Å for I and 0.1 Å for K", "note": "The lattice lengths are the unstrained crystal's, and the bare levels the strained film's.", "hse06_gap_eV": 4.71, "r2scan_rvv10_gap_without_spin_orbit_coupling_eV": 4.57, "spin_orbit_coupling_included": true, "bare_ionisation_energy_eV": 5.94, "bare_electron_affinity_eV": 1.23}, "fit": "3 cells of KI(110) on 6 of BaHfN₂(001), with [1-1-2] along [100], in 102.0 Å² and 192 atoms; the film is strained by +1.8% and −4.0% in the plane and +0.5% along its normal", "values": {"valence_offset_eV": -3.08, "conduction_offset_eV": -0.51, "work_of_separation_J_per_m2": 0.3, "shortest_distance_across_A": 3.25, "interface_dipole_eV": 0.34, "alignment": "staggered (type II), with the lower conduction edge in KI and the higher valence edge in BaHfN₂"}, "standard_errors": {}, "definitions": {"valence_offset_eV": "The film's valence edge less the substrate's.", "conduction_offset_eV": "The film's conduction edge less the substrate's.", "work_of_separation_J_per_m2": "The energy to part the interface into two relaxed slabs, with the film still strained.", "shortest_distance_across_A": "The shortest distance between an atom of the substrate and one of the film.", "interface_dipole_eV": "How far joining raises the film's levels against the substrate's, from where a common vacuum level puts them."}, "search": ["the learned potential PET-MAD, with D3's dispersion, relaxed 32 placings, and has a work of separation of 0.35 J/m² for this one", "BaHfN₂ ends, before relaxing and in one cell of its face, in BaN, Hf at 2.2 Å, N₂ at 2.9 Å", "KI ends, before relaxing and in one cell of its face, in KI, KI at 2.5 Å"], "other_endings": [], "bonding": "shortest distance across 3.25 Å (K–N, the film's atom first); contacts within 1.17 times their covalent radii and 0.7 Å of both atoms' shortest: I–Ba 3.9 per nm² at 3.47–4.12 Å, K–Ba 2.9 per nm² at 3.93–3.95 Å", "structure": {"cell_A": [[8.246, 0.0, 0.0], [0.0, 12.368, 0.0], [0.0, 0.0, 57.6]], "symbols": "Ba N Hf N N Hf N Ba Ba N Hf N N Hf N Ba Ba N Hf N N Hf N Ba Ba N Hf N N Hf N Ba Ba N Hf N N Hf N Ba Ba N Hf N N Hf N Ba Ba N Hf N N Hf N Ba Ba N Hf N N Hf N Ba Ba N Hf N N Hf N Ba Ba N Hf N N Hf N Ba Ba N Hf N N Hf N Ba Ba N Hf N N Hf N Ba Ba N Hf N N Hf N Ba Ba N Hf N N Hf N Ba Ba N Hf N N Hf N Ba Ba N Hf N N Hf N Ba Ba N Hf N N Hf N Ba Ba N Hf N N Hf N Ba K I K I K I K I K I K I K I K I K I K I K I K I K I K I K I K I K I K I K I K I K I K I K I K I", "substrate_atoms": 144, "positions_from_the_learned_potential_A": [[0.0, 2.06, 7.1], [2.05, 12.36, 7.44], [2.06, 12.37, 9.41], [0.0, 12.37, 10.13], [2.06, 2.06, 10.13], [0.0, 2.06, 10.84], [0.0, 2.06, 12.82], [2.06, 0.0, 13.04], [0.0, 2.06, 15.57], [2.06, 0.0, 15.79], [2.06, 0.0, 17.77], [0.0, 0.0, 18.48], [2.06, 2.06, 18.48], [0.0, 2.06, 19.19], [0.0, 2.06, 21.17], [2.06, 0.0, 21.39], [0.0, 2.06, 23.92], [2.06, 0.0, 24.14], [2.06, 0.01, 26.12], [8.24, 0.01, 26.82], [2.06, 2.06, 26.86], [8.22, 2.07, 27.55], [8.18, 2.07, 29.51], [2.09, 0.01, 29.87], [0.0, 6.18, 7.1], [2.05, 4.12, 7.44], [2.06, 4.12, 9.41], [0.0, 4.12, 10.13], [2.06, 6.18, 10.13], [0.0, 6.18, 10.84], [0.0, 6.18, 12.82], [2.06, 4.12, 13.04], [0.0, 6.18, 15.57], [2.06, 4.12, 15.79], [2.06, 4.12, 17.77], [0.0, 4.12, 18.48], [2.06, 6.18, 18.48], [0.0, 6.18, 19.19], [0.0, 6.18, 21.17], [2.06, 4.12, 21.39], [0.0, 6.18, 23.92], [2.06, 4.12, 24.14], [2.06, 4.12, 26.12], [0.01, 4.13, 26.83], [2.06, 6.19, 26.82], [0.01, 6.18, 27.58], [0.07, 6.21, 29.56], [2.02, 4.03, 29.88], [0.0, 10.3, 7.1], [2.05, 8.24, 7.44], [2.06, 8.24, 9.41], [0.0, 8.24, 10.13], [2.06, 10.3, 10.13], [0.0, 10.31, 10.84], [0.0, 10.31, 12.82], [2.06, 8.25, 13.04], [0.0, 10.31, 15.57], [2.06, 8.25, 15.79], [2.06, 8.25, 17.77], [0.0, 8.25, 18.48], [2.06, 10.31, 18.48], [0.0, 10.31, 19.19], [0.0, 10.31, 21.17], [2.06, 8.25, 21.39], [0.0, 10.31, 23.92], [2.06, 8.25, 24.14], [2.06, 8.25, 26.12], [0.01, 8.23, 26.83], [2.08, 10.31, 26.82], [0.01, 10.31, 27.53], [0.0, 10.33, 29.47], [2.11, 8.19, 29.79], [4.13, 2.06, 7.1], [6.18, 12.36, 7.44], [6.18, 12.37, 9.41], [4.12, 12.37, 10.13], [6.19, 2.06, 10.13], [4.12, 2.06, 10.84], [4.12, 2.06, 12.82], [6.18, 0.0, 13.04], [4.12, 2.06, 15.57], [6.18, 0.0, 15.79], [6.18, 0.0, 17.77], [4.12, 0.0, 18.48], [6.18, 2.06, 18.48], [4.12, 2.06, 19.19], [4.12, 2.06, 21.17], [6.18, 0.0, 21.39], [4.12, 2.06, 23.92], [6.18, 0.0, 24.14], [6.18, 12.36, 26.12], [4.12, 12.36, 26.83], [6.19, 2.06, 26.78], [4.14, 2.06, 27.54], [4.18, 2.09, 29.5], [6.38, 12.32, 29.91], [4.13, 6.18, 7.1], [6.18, 4.12, 7.44], [6.18, 4.12, 9.41], [4.12, 4.12, 10.13], [6.19, 6.18, 10.13], [4.12, 6.18, 10.84], [4.12, 6.18, 12.82], [6.18, 4.12, 13.04], [4.12, 6.18, 15.57], [6.18, 4.12, 15.79], [6.18, 4.12, 17.77], [4.12, 4.12, 18.48], [6.18, 6.18, 18.48], [4.12, 6.18, 19.19], [4.12, 6.18, 21.17], [6.18, 4.12, 21.39], [4.12, 6.18, 23.92], [6.18, 4.12, 24.14], [6.19, 4.13, 26.12], [4.13, 4.12, 26.82], [6.2, 6.19, 26.84], [4.12, 6.18, 27.53], [4.11, 6.2, 29.48], [5.97, 4.15, 29.92], [4.13, 10.3, 7.1], [6.18, 8.24, 7.44], [6.18, 8.24, 9.41], [4.12, 8.24, 10.13], [6.19, 10.3, 10.13], [4.12, 10.31, 10.84], [4.12, 10.31, 12.82], [6.18, 8.25, 13.04], [4.12, 10.31, 15.57], [6.18, 8.25, 15.79], [6.18, 8.25, 17.77], [4.12, 8.25, 18.48], [6.18, 10.31, 18.48], [4.12, 10.31, 19.19], [4.12, 10.31, 21.17], [6.18, 8.25, 21.39], [4.12, 10.31, 23.92], [6.18, 8.25, 24.14], [6.19, 8.25, 26.13], [4.12, 8.26, 26.84], [6.18, 10.3, 26.84], [4.13, 10.32, 27.59], [4.07, 10.32, 29.56], [6.23, 8.24, 29.87], [4.85, 6.18, 50.38], [2.11, 8.24, 50.5], [0.73, 6.18, 48.06], [3.48, 4.12, 48.01], [4.84, 6.18, 45.53], [2.09, 8.25, 45.53], [0.72, 6.18, 43.04], [3.47, 4.12, 43.04], [4.84, 6.18, 40.54], [2.09, 8.25, 40.54], [0.72, 6.18, 38.05], [3.47, 4.12, 38.05], [4.81, 6.18, 35.68], [2.1, 8.24, 35.37], [0.64, 6.17, 33.03], [3.56, 4.16, 33.12], [7.6, 10.3, 50.38], [4.85, 12.36, 50.5], [3.48, 10.31, 48.06], [6.22, 8.24, 48.01], [7.59, 10.31, 45.53], [4.84, 0.0, 45.53], [3.47, 10.31, 43.04], [6.22, 8.25, 43.04], [7.59, 10.31, 40.54], [4.84, 0.0, 40.54], [3.47, 10.31, 38.05], [6.22, 8.25, 38.05], [7.63, 10.3, 35.68], [4.82, 12.31, 35.49], [3.57, 10.3, 33.01], [6.23, 8.24, 33.32], [2.11, 2.05, 50.38], [7.6, 4.12, 50.5], [6.23, 2.06, 48.06], [0.73, 12.36, 48.01], [2.09, 2.06, 45.53], [7.59, 4.12, 45.53], [6.22, 2.06, 43.04], [0.72, 0.0, 43.04], [2.09, 2.06, 40.54], [7.59, 4.12, 40.54], [6.22, 2.06, 38.05], [0.72, 0.0, 38.05], [2.11, 2.06, 35.59], [7.63, 4.17, 35.51], [6.25, 2.06, 33.35], [0.66, 12.3, 33.13]], "relaxed_positions_A": [[0.0, 2.06, 7.1], [2.05, 12.36, 7.44], [2.06, 12.37, 9.41], [0.0, 12.37, 10.13], [2.06, 2.06, 10.13], [0.0, 2.06, 10.84], [0.0, 2.06, 12.82], [2.06, 0.0, 13.04], [0.0, 2.06, 15.57], [2.06, 0.0, 15.79], [2.06, 0.0, 17.77], [0.0, 0.0, 18.48], [2.06, 2.06, 18.48], [0.0, 2.06, 19.19], [0.0, 2.06, 21.17], [2.06, 0.0, 21.39], [0.0, 2.06, 23.92], [2.06, 0.0, 24.14], [2.06, 0.0, 26.12], [8.24, 0.01, 26.82], [2.06, 2.06, 26.86], [8.23, 2.07, 27.55], [8.19, 2.07, 29.51], [2.04, 0.05, 29.8], [0.0, 6.18, 7.1], [2.05, 4.12, 7.44], [2.06, 4.12, 9.41], [0.0, 4.12, 10.13], [2.06, 6.18, 10.13], [0.0, 6.18, 10.84], [0.0, 6.18, 12.82], [2.06, 4.12, 13.04], [0.0, 6.18, 15.57], [2.06, 4.12, 15.79], [2.06, 4.12, 17.77], [0.0, 4.12, 18.48], [2.06, 6.18, 18.48], [0.0, 6.18, 19.19], [0.0, 6.18, 21.17], [2.06, 4.12, 21.39], [0.0, 6.18, 23.92], [2.06, 4.12, 24.14], [2.06, 4.12, 26.12], [0.0, 4.13, 26.83], [2.05, 6.18, 26.82], [0.01, 6.17, 27.58], [0.05, 6.18, 29.57], [2.07, 4.04, 29.8], [0.0, 10.3, 7.1], [2.05, 8.24, 7.44], [2.06, 8.24, 9.41], [0.0, 8.24, 10.13], [2.06, 10.3, 10.13], [0.0, 10.31, 10.84], [0.0, 10.31, 12.82], [2.06, 8.25, 13.04], [0.0, 10.31, 15.57], [2.06, 8.25, 15.79], [2.06, 8.25, 17.77], [0.0, 8.25, 18.48], [2.06, 10.31, 18.48], [0.0, 10.31, 19.19], [0.0, 10.31, 21.17], [2.06, 8.25, 21.39], [0.0, 10.31, 23.92], [2.06, 8.25, 24.14], [2.06, 8.25, 26.11], [0.0, 8.23, 26.84], [2.07, 10.31, 26.83], [0.01, 10.3, 27.52], [0.01, 10.31, 29.46], [2.08, 8.23, 29.69], [4.13, 2.06, 7.1], [6.18, 12.36, 7.44], [6.18, 12.37, 9.41], [4.12, 12.37, 10.13], [6.19, 2.06, 10.13], [4.12, 2.06, 10.84], [4.12, 2.06, 12.82], [6.18, 0.0, 13.04], [4.12, 2.06, 15.57], [6.18, 0.0, 15.79], [6.18, 0.0, 17.77], [4.12, 0.0, 18.48], [6.18, 2.06, 18.48], [4.12, 2.06, 19.19], [4.12, 2.06, 21.17], [6.18, 0.0, 21.39], [4.12, 2.06, 23.92], [6.18, 0.0, 24.14], [6.18, 12.36, 26.11], [4.12, 12.36, 26.83], [6.19, 2.06, 26.79], [4.14, 2.05, 27.54], [4.18, 2.06, 29.5], [6.33, 12.32, 29.81], [4.13, 6.18, 7.1], [6.18, 4.12, 7.44], [6.18, 4.12, 9.41], [4.12, 4.12, 10.13], [6.19, 6.18, 10.13], [4.12, 6.18, 10.84], [4.12, 6.18, 12.82], [6.18, 4.12, 13.04], [4.12, 6.18, 15.57], [6.18, 4.12, 15.79], [6.18, 4.12, 17.77], [4.12, 4.12, 18.48], [6.18, 6.18, 18.48], [4.12, 6.18, 19.19], [4.12, 6.18, 21.17], [6.18, 4.12, 21.39], [4.12, 6.18, 23.92], [6.18, 4.12, 24.14], [6.19, 4.13, 26.11], [4.13, 4.12, 26.82], [6.2, 6.19, 26.85], [4.12, 6.19, 27.52], [4.11, 6.19, 29.46], [6.03, 4.17, 29.82], [4.13, 10.3, 7.1], [6.18, 8.24, 7.44], [6.18, 8.24, 9.41], [4.12, 8.24, 10.13], [6.19, 10.3, 10.13], [4.12, 10.31, 10.84], [4.12, 10.31, 12.82], [6.18, 8.25, 13.04], [4.12, 10.31, 15.57], [6.18, 8.25, 15.79], [6.18, 8.25, 17.77], [4.12, 8.25, 18.48], [6.18, 10.31, 18.48], [4.12, 10.31, 19.19], [4.12, 10.31, 21.17], [6.18, 8.25, 21.39], [4.12, 10.31, 23.92], [6.18, 8.25, 24.14], [6.18, 8.24, 26.12], [4.12, 8.26, 26.84], [6.17, 10.3, 26.84], [4.12, 10.32, 27.58], [4.08, 10.32, 29.57], [6.2, 8.24, 29.8], [4.87, 6.17, 50.3], [2.12, 8.24, 50.42], [0.74, 6.18, 47.97], [3.49, 4.11, 47.93], [4.85, 6.18, 45.44], [2.11, 8.24, 45.44], [0.73, 6.18, 42.95], [3.48, 4.12, 42.95], [4.85, 6.18, 40.46], [2.11, 8.24, 40.46], [0.73, 6.18, 37.97], [3.48, 4.12, 37.97], [4.81, 6.18, 35.55], [2.1, 8.24, 35.32], [0.59, 6.15, 32.79], [3.52, 4.16, 33.09], [7.62, 10.3, 50.3], [4.87, 12.36, 50.42], [3.49, 10.3, 47.97], [6.24, 8.24, 47.93], [7.6, 10.3, 45.44], [4.85, -0.0, 45.44], [3.48, 10.3, 42.95], [6.23, 8.24, 42.95], [7.6, 10.3, 40.46], [4.85, -0.0, 40.46], [3.48, 10.3, 37.97], [6.23, 8.24, 37.97], [7.64, 10.3, 35.55], [4.85, 12.34, 35.43], [3.61, 10.33, 32.78], [6.22, 8.24, 33.27], [2.12, 2.05, 50.3], [7.62, 4.12, 50.42], [6.24, 2.06, 47.97], [0.74, 12.36, 47.93], [2.11, 2.06, 45.44], [7.6, 4.12, 45.44], [6.23, 2.06, 42.95], [0.73, -0.0, 42.95], [2.11, 2.06, 40.46], [7.6, 4.12, 40.46], [6.23, 2.06, 37.97], [0.73, -0.0, 37.97], [2.11, 2.06, 35.47], [7.61, 4.15, 35.43], [6.24, 2.06, 33.12], [0.7, 12.32, 33.11]], "largest_force_eV_per_A": 0.053}, "run_times": ["structure search with the learned potential PET-MAD and D3 (192 atoms): 257 s on 16 vCPUs (AMD EPYC).", "r²SCAN+rVV10 potentials and edges of a bulk crystal in our DFT code, 2 runs (2 to 8 atoms): 4 to 6 s each on 16 vCPUs (AMD EPYC).", "HSE06 band edges of a bulk crystal in our DFT code, 2 runs (2 to 8 atoms): 7 to 8 s each on 16 vCPUs (AMD EPYC, Intel Xeon).", "r²SCAN+rVV10 relaxation of a slab in our DFT code, 3 runs (48 to 192 atoms): 29 to 3,403 s each on 16 vCPUs (Intel Xeon).", "r²SCAN+rVV10 single point of a slab in our DFT code, 3 runs (48 to 192 atoms): 54 to 1,150 s each on 16 vCPUs (Intel Xeon)."]}